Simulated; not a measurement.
{"what": "One Ar atom of 25 eV hits a rearranged form of bare β-Si₃N₄(0001), along the normal, as an ion from a plasma would", "aimed_at": "a point 0.1 Å from the middle of the widest gap between the top atoms", "series": "Other records change one of the energy, the projectile, the angle, the aim and the surface.", "method": "Born–Oppenheimer dynamics on r²SCAN forces from plane-wave PAW DFT in VASP, at a cutoff of 400 eV, with the PAW files Si_GW, N_GW_new, H_GW and Ar_GW, the Γ point, Gaussian smearing of 0.08 eV and no dipole correction. Our script moved the atoms by velocity Verlet, with a varying time step. The slab was relaxed in r²SCAN, to forces of 0.02 eV/Å, and starts at rest, with no thermal or zero-point motion. The Ar arrives as a neutral atom with 25 eV far from the surface, and stands for an ion that has been neutralised on its way in. The atoms at the slab's back are on weak springs, with friction and a mass of at least 16 daltons, so that they take up the shock as a deep solid would. Atoms over 4.9 Å to the side of the first contact have a weaker friction, which takes up what would have spread sideways, unless the projectile has touched them or they're off their sites. Spin-polarised states are tried as atoms come loose. They're also tried every 70 steps while a bond is broken. If a trial's state is lower, and the atom or group that gains the moment is loose, that gets the difference back as motion, having been pulled back by too high a state. Otherwise the difference is lost. Whatever comes clear of the slab is taken out of the cell, and its energy is corrected for the rest of its way by calculating it and the slab apart. The run ends 60 fs after the last atom had 1 eV or was on its way out, or at a limit of time or steps. It goes on for up to 510 fs after the hardest collision while a halogen, or a projectile heavier than He, is driven in and most of the energy is potential, since it may then rebound. If a bond has changed, an atom other than H is over 2 Å from its place, or the slab has gained or lost an atom, it's then relaxed with its back held, which is a sudden quench.", "surface": "The slab was cut from the bulk crystal, with five atomic planes. Its lowest layers are held at the bulk's places, and their cut bonds are capped with H. Its top was annealed with the learned potential PET-MAD-S 1.6, and r²SCAN+rVV10 then chose among several forms. This is the cleaved face, whose threefold Si and twofold N atoms have states in the gap. The crystal's own narrow channels run straight through the slab, to its held back. All that, and any count in its name, describes the surface as it was first made. A further search with nothing added, on learned potentials and then in DFT, found a rearranged form, which is the start here. Its energy against the first, in eV a cell, is -1.51 in r²SCAN+rVV10, -1.93 in RPBE and -1.71 in rev-vdW-DF2. Back bonds broken: 3 Si–N. New ones: 9 Si–N. Pairs of tetrahedra that share an edge, which may be unusually reactive: 9, against 0 at first. A real surface needn't have this form. The cell is Si₄₅N₆₀H₁₈, over 150 Å², and 7.5 Å thick. Here only 60 atoms count as its back, and the rest are free.", "known_errors": "This is one trajectory, and no yield or mean. The first collision changes smoothly with the aim and the energy, but what leaves and what damage stays can change wholly with a shift of a few tenths of an Å, as a real surface's vibrations would bring. The surface is undamaged, where one under a plasma is soon disordered. The electrons stay in their ground state, so an ion's neutralisation energy and any heating of the electrons are left out. Along the part of its path that lies no more than 1 Å outside the slab, Lindhard and Scharff's formula puts the projectile's loss to them at 1.1 eV (5% of its energy), which is only a rough guide for so slow an atom, and ignores the slab's gap, which should lessen it. The usual cells' sizes and frictions were tested with the learned potential NEP89 and a ZBL repulsion, on 780 impacts of Ar at 25 to 75 eV on 13 surfaces, against cells of about 800 to 1,500 atoms, which for the amorphous ones were wider but no deeper. The projectile's fate was the same in 97%, and the energy that it kept differed by a mean 0.4% of the impact's. Where either cell lost an atom off its top, both lost as many in about 70%. The counts of broken bonds differed by 28% of their mean. This sort of impact hasn't been checked against measurements.", "depths": "Depths count down from the host's top, which is the highest atom of its own elements in the slab at rest, outside any loose molecule, and are negative above that. Bonds are judged by distance.", "first_atoms_near_the_line_of_flight_in_r²SCAN": [{"atom": "N", "depth_Å": 1.71, "off_the_line_by_Å": 0.24, "bonded_to": "3 Si", "its_shortest_bond_Å": 1.77, "Bader_charge_e": -2.27}, {"atom": "Si", "depth_Å": 1.86, "off_the_line_by_Å": 1.54, "bonded_to": "4 N", "its_shortest_bond_Å": 1.73, "Bader_charge_e": 3.04}, {"atom": "Si", "depth_Å": 1.93, "off_the_line_by_Å": 1.88, "bonded_to": "4 N", "its_shortest_bond_Å": 1.72, "Bader_charge_e": 3.02}, {"atom": "Si", "depth_Å": 1.94, "off_the_line_by_Å": 1.91, "bonded_to": "4 N", "its_shortest_bond_Å": 1.72, "Bader_charge_e": 3.04}], "outcome_in_r²SCAN": "The Ar is reflected, and keeps 3.67 eV (14.7% of its energy). Nothing else leaves within 272 fs. No bond is left broken or new.", "the_trajectory_in_r²SCAN": {"fs": 272, "steps": 115, "the_projectile's_greatest_depth_Å": 1.0, "its_closest_approaches_Å": {"N": 1.74, "Si": 1.9}, "what_came_clear": [{"what": "Ar", "through": "the top", "clear_after_fs": 213, "kinetic_energy_far_away_eV": 3.67, "degrees_from_the_normal": 25, "turned_by_degrees": 155, "cost_of_the_rest_of_its_way_when_taken_out_eV": 0.01}], "greatest_kinetic_energy_of_one_of_the_slab's_atoms_eV": {"Si": {"in_the_trajectory": 2.04, "from_a_head-on_collision_of_two_free_atoms": 24.24}, "N": {"in_the_trajectory": 9.48, "from_a_head-on_collision_of_two_free_atoms": 19.22}}, "where_the_energy_is_at_the_end_eV": {"the_motion_of_all_that_left": 3.67, "the_motion_of_all_that_stayed": 3.03, "potential_energy": 4.31, "taken_up_by_friction": 14.11, "lost_by_the_total's_error": -0.13}, "some_steps": {"columns": ["fs", "the projectile's depth, Å", "its kinetic energy, eV", "its nearest atom, Å", "the slab's kinetic energy, eV", "the potential energy, eV"], "rows": [[1.2, -1.67, 25.02, "N 3.39", 0.0, -0.02], [7.1, -1.02, 24.7, "N 2.74", 0.0, 0.29], [13.1, -0.37, 22.3, "N 2.13", 0.1, 2.56], [20.0, 0.26, 12.19, "N 1.74", 3.34, 9.5], [21.6, 0.38, 9.44, "N 1.75", 5.37, 10.21], [34.4, 0.88, 1.13, "Si 1.90", 7.36, 16.42], [70.8, 0.84, 0.8, "N 2.65", 4.71, 16.52], [98.5, 0.4, 1.32, "N 2.49", 6.58, 11.85], [135.0, -0.62, 3.22, "N 2.85", 7.14, 6.79], [151.8, -1.22, 3.51, "N 2.94", 6.4, 6.3], [167.9, -1.81, 3.61, "N 3.07", 4.9, 6.83], [201.4, -3.09, 3.68, "N 3.55", 5.84, 4.38], [243.5, null, null, null, 3.8, 4.64]]}}, "the_hardest_collision": {"about": "The step with the greatest force on the projectile, before anything had left. Its potential energy counts from the slab at rest and the projectile far away, and is a single point in each method on r²SCAN's structures.", "fs": 21.6, "depth_Å": 0.38, "nearest_atom": "N", "distance_Å": 1.75, "r²SCAN_force_eV_per_Å": 24.2, "the_projectile's_kinetic_energy_eV": 9.44, "potential_energy_eV": {"r²SCAN": 10.21, "r²SCAN+rVV10": 10.0, "PBEsol": 9.47, "RPBE": 10.57}, "the_methods'_spread": "1.10 eV, which is 4% of the impact's energy"}, "starting_structure": {"about": "36 atoms at and beneath the first contact, relaxed in r²SCAN. All places are in Cartesian Å, with x and y from the aim, and z from the host's top. The line of flight crosses x = y = 0 at z = -0.61.", "cell": [[-6.579, 11.395, 0.0], [-13.158, 0.0, 0.0], [0.0, 0.0, 21.5]], "r²SCAN_gap_on_these_k-points_eV": 3.24, "atoms": ["N -1.66 -3.74 0.00", "N -1.66 3.86 0.00", "N 1.42 -2.51 -0.46", "N -2.74 -1.13 -0.53", "Si -0.09 -3.62 -0.61", "Si -0.09 3.98 -0.61", "Si 3.75 0.97 -0.66", "Si -2.83 -2.82 -0.66", "N 1.02 2.64 -0.78", "Si -4.09 -0.02 -0.90", "Si 2.49 3.78 -0.90", "N -0.08 -0.22 -1.71", "Si 0.83 1.30 -1.86", "N 2.50 0.70 -1.88", "Si -1.80 -0.54 -1.93", "Si 0.87 -1.69 -1.94", "N -2.89 0.79 -1.99", "N -0.31 -2.92 -2.19", "N 0.24 2.02 -3.36", "Si 3.52 -2.04 -3.39", "N 1.83 -1.73 -3.40", "Si -3.06 1.76 -3.39", "N -2.30 -1.45 -3.40", "N -2.26 3.28 -3.42", "N 4.32 -0.52 -3.42", "Si 3.31 0.89 -3.44", "Si -0.58 3.58 -3.44", "Si -0.58 -4.02 -3.44", "Si -3.27 -2.91 -3.44", "N -0.11 -0.42 -4.86", "Si 0.56 1.17 -4.86", "Si -1.82 -0.64 -4.86", "Si 0.93 -1.80 -4.86", "N 2.29 0.98 -4.86", "N -2.53 0.95 -4.86", "N -0.09 -3.20 -4.86"]}, "run_times": ["r²SCAN relaxation in VASP (123 atoms): 603 s on 32 vCPUs (Intel Xeon).", "single points of a free atom or molecule in VASP, in several spin states (r²SCAN) (1 atoms): 32 s on 16 vCPUs (AMD EPYC).", "a leg of a r²SCAN trajectory in VASP (124 atoms): 4,886 s on 32 vCPUs (Intel Xeon).", "single points in VASP (r²SCAN, r²SCAN+rVV10, PBEsol, RPBE), 2 runs (123 to 124 atoms): 199 to 284 s each on 32 vCPUs (AMD EPYC).", "single points of a free atom or molecule in VASP, in several spin states (r²SCAN, r²SCAN+rVV10, PBEsol, RPBE) (1 atoms): 54 s on 16 vCPUs (AMD EPYC).", "r²SCAN single point in VASP, with Bader's charges by critic2 (123 atoms): 191 s on 32 vCPUs (Intel Xeon)."]}